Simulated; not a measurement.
{"property": "local vibrational modes of a defect", "host": "crystalline InGaZnO₄, with Ga and Zn ordered in rows", "formula": "InGaZnO4", "defect": "Si on a site of Ga paired with Si on a site of Ga", "symbol": "Si_Ga–Si_Ga", "charge": "+2", "space_group_of_the_host": "P2/m", "series": ["Local modes of Si on a site of Ga paired with another defect, in crystalline InGaZnO₄, with Ga and Zn ordered in rows", "Local modes of Si_Ga–Si_Ga in crystalline InGaZnO₄, with Ga and Zn ordered in rows, by charge", "Local modes of Si_Ga–Si_Ga(+2) across hosts"], "method": "Every value is calculated by DFT, and not measured, in the plane-wave PAW program VASP 6.6.1, and is in the meta-GGA r²SCAN unless it's under another method's name. The cell has 84 sites, on the lattice of r²SCAN in our DFT code, with one mean-value k-point, a cutoff of 500 eV and the PAW files Ga_d_GW, In_d, O_GW_new, Si and Zn_GW. Its charge has a uniform background, and its forces no correction for that. Each run began with a rough one in PBEsol, from neutral atoms, whose mismatch in charge can set off a BRMIX warning there. The form and spin that it starts from were the lowest at this charge in HSE06, in a search of many sites, shapes and spins in our DFT code, on an earlier build, in which this charge is stable for some Fermi levels. That leaves out states whose carrier spreads into the host's bands. Such a search misses a lower form in about 4% of cases. r²SCAN relaxed that start, and moved each light atom (Si#2 and Si#1) by ±0.02 Å along three axes. The other force constants began as the perfect supercell's in r²SCAN, with guessed springs for new bonds. Those that a local mode needs were then calculated, by further moves along it, until at least 95% of it lay along calculated moves. That analysis is by our own code. To compare methods, the screened hybrid HSE06 and the GGAs PBEsol and RPBE were each set to relax the defect in that cell, and to move it there along the highest of those modes, up to three (only the highest of a degenerate set), allowing for a small change in their shape. All keep that one lattice. Each method's own would change its values. There is no dispersion term, spin–orbit coupling, temperature or zero-point expansion of the lattice.", "lab_check": "For modes of heavier atoms, r²SCAN passed a check against 45 measured lines in semiconductors, with none in an oxide. It found no mode for one. Its harmonic values of the rest were 2.0% off on average and 9% at worst, and its changes between defects in one host were 8% off, with the right sign in 269 of the 270 that were over 3%. HSE06 was about 2% off, and PBEsol and RPBE 3 to 4% too low. Over both H and heavier atoms, 45 isotope shifts were 4.6% off. Most of the measured lines were read in abstracts, reviews and tables, and no mode in a gap of the host's bands was among them.", "known_error": "In 95 defects in oxides, nitrides and other crystals with wide gaps, a cell of about twice this size changed local modes by 0.5% on average and 2.6% at most, but for one that relaxed otherwise. A 2×2×2 k-mesh changed those of about 120 defects by 0.2% on average and 3% at most. Harder PAW files at 950 eV changed 115 defects' modes by 0.5% on average and 7% at most. Moving every atom changed three defects' by at most 0.2%. A mode near a band's edge can count as local in one cell and not in another, and one can be missed if it's weakly localised, above all in a gap, or if it lies mostly on a displaced neighbour. Under 1,000 cm⁻¹ HSE06's values, which come from its forces, are now and then rough. ", "definitions": "A local mode here lies outside the perfect crystal's phonon bands (over 1% above their top, or in a gap and 2.5% clear of them), and has at least 30% of its kinetic energy on the light atoms and their neighbours. The defect's other atoms may have modes of their own, which are given apart, and only where they were calculated and lie over 2% above the bands. The point group is that of the atoms within about 3 Å of the defect, to 0.05 Å. Modes that it makes degenerate are given as one, at their mean, since the cell's shape and its k-points can split them, and can lower the point group too. Wavenumbers are harmonic unless they're called anharmonic, and are for each element's commonest isotope. Whether a mode shows in infrared absorption or Raman scattering isn't calculated. A light atom's force constants and own wavenumbers are with every other atom held, along its three principal axes, and aren't lines of a spectrum. Its quartiles are those of the wavenumbers among which its kinetic energy along that axis is shared once all atoms move. Inside the host's bands these are rough, since they rest mostly on the perfect crystal's force constants, and are no sharp lines. A small v is a vacancy.", "structure_in_r²SCAN": {"shape": "One Si lies 0.34 Å from a 5-fold site of Ga, with 4 O at 1.62 to 1.66 Å. One Si lies 0.34 Å from a 5-fold site of Ga, with 4 O at 1.62 to 1.66 Å. Those two atoms are 3.62 Å apart.", "point_group": "Ci, but within 0.15 Å of C2h", "atoms_Å": {"Si#1": "0.000 0.000 0.000", "Si#2": "1.587 0.885 -3.132", "O#3": "1.375 0.791 -0.347", "O#4": "0.211 0.094 -2.785", "O#5": "-1.366 0.798 -0.497", "O#6": "2.954 0.088 -2.635", "O#7": "0.030 -1.592 -0.470", "O#8": "1.557 2.477 -2.662", "O#9": "1.655 0.901 -4.795", "O#10": "-0.068 -0.016 1.663"}, "largest_force_left_eV/Å": 0.003}, "electrons_in_r²SCAN": {"net_spin_μB": 0, "least_gap_within_one_spin_at_the_k_point_eV": 2.86, "energies_of_other_net_spins_above_it_unrelaxed_eV": {"2 μB": 2.86}}, "top_of_the_host's_phonon_bands_in_r²SCAN": "697 cm⁻¹, from the force constants of a perfect cell of 168 sites. Those lack the long-range field of the longest longitudinal optical waves, which may lie higher, or in a gap. Without that field a gap among the optical bands can also close, and a mode in it then isn't listed.", "local_modes": [{"r²SCAN_wavenumber_cm⁻¹": 941, "degeneracy": 1, "lies": "35% above the host's phonon bands", "shares_of_its_kinetic_energy": {"O#3": 0.28, "O#4": 0.28, "Si#1": 0.2, "Si#2": 0.19}, "moves_for_a_longest_of_1": {"Si#1": "-0.55 -0.30 -0.01", "Si#2": "-0.55 -0.30 -0.01", "O#3": "0.85 0.49 -0.19", "O#4": "0.84 0.49 -0.19", "O#5": "0.13 -0.03 0.08", "O#6": "0.12 -0.03 0.08", "O#7": "0.04 0.09 0.07", "O#8": "0.04 0.09 0.07", "O#9": "0.02 0.00 0.11", "O#10": "0.02 0.01 0.11"}, "changes_of_bonds_with_those_moves": {"Si#2–O#4": -1.6, "Si#2–O#6": 0.45, "Si#2–O#8": 0.39, "Si#1–O#3": 1.61, "Si#1–O#5": -0.46, "Si#1–O#7": -0.39}, "isotopes_in_r²SCAN": [{"change": "³⁰Si in place of ²⁸Si at Si#2 and Si#1", "wavenumber_cm⁻¹": 929, "shift_cm⁻¹": -12.0}], "by_method_cm⁻¹": {"r²SCAN": 941, "HSE06": 949, "PBEsol": 908, "RPBE": 932, "r²SCAN with harder PAW files at 950 eV": 942}, "methods'_range_as_%_of_their_mean": 4.4}, {"r²SCAN_wavenumber_cm⁻¹": 921, "degeneracy": 1, "lies": "32% above the host's phonon bands", "shares_of_its_kinetic_energy": {"O#4": 0.27, "O#3": 0.26, "Si#2": 0.21, "Si#1": 0.21}, "moves_for_a_longest_of_1": {"Si#1": "-0.56 -0.31 0.18", "Si#2": "0.56 0.32 -0.18", "O#3": "0.84 0.49 -0.20", "O#4": "-0.85 -0.49 0.20", "O#5": "0.17 -0.08 0.00", "O#6": "-0.17 0.08 0.00", "O#7": "0.01 0.17 -0.01", "O#8": "-0.01 -0.17 0.01", "O#9": "-0.02 -0.02 0.13", "O#10": "0.02 0.02 -0.13"}, "changes_of_bonds_with_those_moves": {"Si#2–O#4": 1.67, "Si#2–O#6": -0.44, "Si#2–O#8": -0.41, "Si#2–O#9": -0.34, "Si#1–O#3": 1.66, "Si#1–O#5": -0.44, "Si#1–O#7": -0.41, "Si#1–O#10": -0.34}, "isotopes_in_r²SCAN": [{"change": "³⁰Si in place of ²⁸Si at Si#2 and Si#1", "wavenumber_cm⁻¹": 908, "shift_cm⁻¹": -12.7}], "by_method_cm⁻¹": {"r²SCAN": 921, "HSE06": 928, "PBEsol": 890, "RPBE": 912, "r²SCAN with harder PAW files at 950 eV": 922}, "methods'_range_as_%_of_their_mean": 4.2}, {"r²SCAN_wavenumber_cm⁻¹": 858, "degeneracy": 1, "lies": "23% above the host's phonon bands", "shares_of_its_kinetic_energy": {"Si#1": 0.23, "Si#2": 0.21, "O#5": 0.14, "O#6": 0.13, "O#7": 0.12, "O#8": 0.11}, "moves_for_a_longest_of_1": {"Si#1": "0.48 -0.83 -0.03", "Si#2": "0.45 -0.79 -0.04", "O#3": "-0.02 0.13 -0.02", "O#4": "-0.02 0.13 -0.01", "O#5": "-0.78 0.56 -0.28", "O#6": "-0.74 0.53 -0.26", "O#7": "-0.10 0.89 0.24", "O#8": "-0.10 0.85 0.23", "O#9": "-0.04 0.04 0.14", "O#10": "-0.04 0.04 0.13"}, "changes_of_bonds_with_those_moves": {"Si#2–O#6": -1.69, "Si#2–O#8": 1.66, "Si#2–O#9": -0.19, "Si#1–O#5": 1.78, "Si#1–O#7": -1.74, "Si#1–O#10": 0.17}, "isotopes_in_r²SCAN": [{"change": "³⁰Si in place of ²⁸Si at Si#2 and Si#1", "wavenumber_cm⁻¹": 845, "shift_cm⁻¹": -12.5}], "by_method_cm⁻¹": {"r²SCAN": 858, "HSE06": 863, "PBEsol": 833, "RPBE": 851, "r²SCAN with harder PAW files at 950 eV": 854}, "methods'_range_as_%_of_their_mean": 3.5}, {"r²SCAN_wavenumber_cm⁻¹": 851, "degeneracy": 1, "lies": "22% above the host's phonon bands", "shares_of_its_kinetic_energy": {"Si#2": 0.2, "Si#1": 0.19, "O#6": 0.1, "O#8": 0.1, "O#5": 0.09, "O#10": 0.09, "O#7": 0.09, "O#9": 0.09}, "moves_for_a_longest_of_1": {"Si#1": "0.48 -0.71 0.43", "Si#2": "-0.51 0.75 -0.42", "O#3": "-0.13 -0.08 0.01", "O#4": "0.14 0.08 -0.01", "O#5": "-0.72 0.47 -0.25", "O#6": "0.76 -0.50 0.27", "O#7": "-0.07 0.83 0.21", "O#8": "0.08 -0.88 -0.22", "O#9": "-0.05 -0.10 0.85", "O#10": "0.05 0.10 -0.86"}, "changes_of_bonds_with_those_moves": {"Si#2–O#4": -0.13, "Si#2–O#6": 1.85, "Si#2–O#8": -1.52, "Si#2–O#9": -1.26, "Si#1–O#3": -0.12, "Si#1–O#5": 1.76, "Si#1–O#7": -1.43, "Si#1–O#10": -1.28}, "isotopes_in_r²SCAN": [{"change": "³⁰Si in place of ²⁸Si at Si#2 and Si#1", "wavenumber_cm⁻¹": 842, "shift_cm⁻¹": -9.2}]}, {"r²SCAN_wavenumber_cm⁻¹": 846, "degeneracy": 1, "lies": "21% above the host's phonon bands", "shares_of_its_kinetic_energy": {"O#10": 0.26, "O#9": 0.25, "Si#2": 0.14, "Si#1": 0.14, "O#6": 0.06, "O#5": 0.05}, "moves_for_a_longest_of_1": {"Si#1": "0.13 -0.33 -0.42", "Si#2": "-0.14 0.34 0.41", "O#3": "0.23 0.13 -0.03", "O#4": "-0.23 -0.14 0.03", "O#5": "-0.36 0.25 -0.13", "O#6": "0.38 -0.25 0.13", "O#7": "-0.02 0.24 0.07", "O#8": "0.02 -0.25 -0.08", "O#9": "0.09 0.05 -0.97", "O#10": "-0.09 -0.05 1.00"}, "changes_of_bonds_with_those_moves": {"Si#2–O#4": 0.23, "Si#2–O#6": 0.62, "Si#2–O#8": -0.7, "Si#2–O#9": 1.39, "Si#1–O#3": 0.23, "Si#1–O#5": 0.59, "Si#1–O#7": -0.68, "Si#1–O#10": 1.42}, "isotopes_in_r²SCAN": [{"change": "³⁰Si in place of ²⁸Si at Si#2 and Si#1", "wavenumber_cm⁻¹": 837, "shift_cm⁻¹": -9.0}]}, {"r²SCAN_wavenumber_cm⁻¹": 827, "degeneracy": 1, "lies": "19% above the host's phonon bands", "shares_of_its_kinetic_energy": {"O#9": 0.36, "O#10": 0.35, "Si#2": 0.13, "Si#1": 0.13}, "moves_for_a_longest_of_1": {"Si#1": "-0.04 -0.07 0.44", "Si#2": "-0.04 -0.07 0.45", "O#3": "0.04 0.03 0.04", "O#4": "0.03 0.03 0.04", "O#7": "-0.02 0.08 0.05", "O#8": "-0.02 0.09 0.05", "O#9": "0.07 0.04 -1.00", "O#10": "0.07 0.04 -0.98"}, "changes_of_bonds_with_those_moves": {"Si#2–O#4": -0.19, "Si#2–O#6": -0.13, "Si#2–O#9": 1.45, "Si#1–O#3": 0.2, "Si#1–O#5": 0.14, "Si#1–O#10": -1.42}, "isotopes_in_r²SCAN": [{"change": "³⁰Si in place of ²⁸Si at Si#2 and Si#1", "wavenumber_cm⁻¹": 820, "shift_cm⁻¹": -6.4}]}, {"r²SCAN_wavenumber_cm⁻¹": 805, "degeneracy": 1, "lies": "15% above the host's phonon bands", "shares_of_its_kinetic_energy": {"O#7": 0.23, "O#8": 0.19, "O#5": 0.17, "O#6": 0.14, "Si#1": 0.07, "Si#2": 0.06, "O#3": 0.06, "O#4": 0.04}, "moves_for_a_longest_of_1": {"Si#1": "0.18 0.17 0.35", "Si#2": "-0.16 -0.16 -0.32", "O#3": "0.42 0.25 -0.06", "O#4": "-0.38 -0.23 0.05", "O#5": "-0.70 0.45 -0.26", "O#6": "0.64 -0.41 0.23", "O#7": "0.06 -0.96 -0.28", "O#8": "-0.06 0.87 0.26", "O#9": "0.01 0.00 -0.06", "O#10": "-0.01 -0.01 0.08"}, "changes_of_bonds_with_those_moves": {"Si#2–O#4": 0.3, "Si#2–O#6": 0.95, "Si#2–O#8": 1.15, "Si#2–O#9": -0.25, "Si#1–O#3": 0.33, "Si#1–O#5": 1.04, "Si#1–O#7": 1.26, "Si#1–O#10": -0.26}, "isotopes_in_r²SCAN": [{"change": "³⁰Si in place of ²⁸Si at Si#2 and Si#1", "wavenumber_cm⁻¹": 801, "shift_cm⁻¹": -4.1}]}, {"r²SCAN_wavenumber_cm⁻¹": 804, "degeneracy": 1, "lies": "15% above the host's phonon bands", "shares_of_its_kinetic_energy": {"O#8": 0.21, "O#6": 0.19, "O#7": 0.17, "O#5": 0.16, "Si#2": 0.07, "O#4": 0.06, "Si#1": 0.06, "O#3": 0.05}, "moves_for_a_longest_of_1": {"Si#1": "-0.18 -0.13 -0.32", "Si#2": "-0.20 -0.15 -0.35", "O#3": "-0.40 -0.23 0.14", "O#4": "-0.44 -0.25 0.15", "O#5": "0.70 -0.44 0.26", "O#6": "0.77 -0.49 0.29", "O#7": "-0.06 0.87 0.26", "O#8": "-0.06 0.96 0.28", "O#9": "0.02 0.03 -0.17", "O#10": "0.02 0.03 -0.17"}, "changes_of_bonds_with_those_moves": {"Si#2–O#4": 0.36, "Si#2–O#6": 1.15, "Si#2–O#8": 1.24, "Si#2–O#9": -0.17, "Si#1–O#3": -0.33, "Si#1–O#5": -1.05, "Si#1–O#7": -1.12, "Si#1–O#10": 0.14}, "isotopes_in_r²SCAN": [{"change": "³⁰Si in place of ²⁸Si at Si#2 and Si#1", "wavenumber_cm⁻¹": 800, "shift_cm⁻¹": -4.0}]}], "light_atoms_in_r²SCAN": [{"atom": "Si#2", "neighbours_Å": {"O#4": 1.624, "O#6": 1.659, "O#8": 1.661, "O#9": 1.664}, "principal_axes": [{"axis": "-0.88 -0.47 0.04", "force_constant_eV/Å²": 46.1, "own_wavenumber_cm⁻¹": 669, "quartiles_cm⁻¹": [300, 540, 920]}, {"axis": "-0.47 0.88 -0.04", "force_constant_eV/Å²": 41.3, "own_wavenumber_cm⁻¹": 633, "quartiles_cm⁻¹": [350, 530, 850]}, {"axis": "0.02 0.05 1.00", "force_constant_eV/Å²": 33.9, "own_wavenumber_cm⁻¹": 574, "quartiles_cm⁻¹": [270, 460, 800]}]}, {"atom": "Si#1", "neighbours_Å": {"O#3": 1.624, "O#5": 1.658, "O#7": 1.661, "O#10": 1.664}, "principal_axes": [{"axis": "-0.89 -0.46 0.04", "force_constant_eV/Å²": 46.1, "own_wavenumber_cm⁻¹": 669, "quartiles_cm⁻¹": [300, 540, 920]}, {"axis": "-0.46 0.88 -0.04", "force_constant_eV/Å²": 41.3, "own_wavenumber_cm⁻¹": 634, "quartiles_cm⁻¹": [350, 530, 850]}, {"axis": "0.02 0.05 1.00", "force_constant_eV/Å²": 33.9, "own_wavenumber_cm⁻¹": 574, "quartiles_cm⁻¹": [270, 460, 800]}]}], "bonds_by_method_Å": {"mean from Si#2 to O#4, O#6, O#8 and O#9": {"r²SCAN": 1.652, "HSE06": 1.651, "PBEsol": 1.664, "RPBE": 1.658, "r²SCAN with harder PAW files at 950 eV": 1.655}, "mean from Si#1 to O#3, O#5, O#7 and O#10": {"r²SCAN": 1.652, "HSE06": 1.65, "PBEsol": 1.664, "RPBE": 1.658, "r²SCAN with harder PAW files at 950 eV": 1.655}}, "host_crystal": {"primitive_cell_Å": ["6.6346 0.0248 0.0275", "-1.6479 2.8543 0.0000", "1.6985 0.9806 8.6074"], "supercell_matrices": {"84 sites": [[1, 2, -1], [0, -2, -1], [-1, 2, 0]]}}, "run_times": ["r²SCAN relaxation, force constants and local modes, in VASP, in the small cell (84 atoms): 6,572 s on 16 vCPUs (Intel Xeon).", "HSE06 relaxation and displacements, in VASP, in the small cell (84 atoms): 6,764 s on 32 vCPUs (AMD EPYC).", "PBEsol relaxation and displacements, in VASP, in the small cell (84 atoms): 1,203 s on 16 vCPUs (AMD EPYC).", "RPBE relaxation and displacements, in VASP, in the small cell (84 atoms): 1,131 s on 16 vCPUs (Intel Xeon).", "r²SCAN relaxation and displacements, in VASP, in the small cell, with harder PAW files at 950 eV, begun again by direct minimisation as density mixing had failed (84 atoms): 20,710 s on 16 vCPUs (AMD EPYC).", "r²SCAN single point at another spin, in VASP, in the small cell (84 atoms): 409 s on 16 vCPUs (AMD EPYC)."]}